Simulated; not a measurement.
{"series": "Selective deposition: HfCl₄ [hafnium tetrachloride] on a layer of PhSH [benzenethiol] on each surface", "what_changes": "the surface", "about": "These values are gathered from the members' own records, and the series may have further members that aren't given here. A pair of members is compared in the methods that have both. The methods disagree on it if two put it in opposite orders, each by more than any stated margin, and it's otherwise too close to tell if one is within that margin. Signs are counted likewise. A percentage is null where the mean size is within the margin. Agreement between methods doesn't show that they're right.", "quantities": [{"quantity": "the whole precursor's adsorption energy on the full layer, in eV", "methods_and_checks": ["Plane-wave PAW DFT on slabs in the DFT code. Learned potentials proposed the structures, r²SCAN+rVV10 converged them, and any other method is a single point on those. Energies have no zero-point terms. Each member has the fastest of its searched reactions, by transition-state theory at 250 °C and 10 Pa, so the sort can change along the series. A product can fall back until its by-product leaves, or until a further step uses it up, which is assumed to take a second. An H atom that splits off an arriving molecule on a metal is assumed not to return. The layer is one packing in a small periodic cell, on an ideal slab, and a missing molecule repeats in every cell. A real layer has a range of gaps, and boundaries and dirt, and can spread aside to make room. A co-reactant can also change it, as by hydrolysing a silane's remaining ligands. So these numbers don't say whether a real film grows. No barrier in a layer has been checked against a measurement. Forty cases on layers were searched again, from another seed and with twice the effort. In r²SCAN+rVV10, 76 bound states moved by 0.06 eV on average (5% of the binding), and three were lower by 0.2 to 0.9 eV. 126 reactions' tops moved by 0.15 eV (13% of their mean distance from the gas's level): 12 were lower by 0.2 to 1.3 eV, and 14 higher by 0.2 to 1.0. So the fastest rate at 250 °C moved over a hundredfold on 17 of 75 faces. Both searches share their potentials and their rules for sites, and can miss the same path. These are calculated steps on ideal slabs, and no forecast of whether or where a film grows, even where the methods agree. A rule that we built on such steps called 22 of 50 published cases of selective deposition rightly (44%), where always saying “no selectivity” gets 25."], "members": [{"member": "amorphous Si₃N₄ with 4.3 NH₂ and 4.3 NH per nm²", "r²SCAN+rVV10": -0.46, "rev-vdW-DF2": -0.4, "optB88-vdW": -0.59, "HSE06-D3(BJ)": -0.57, "ωB97M-V": -0.55}, {"member": "bare Ru(0001)", "r²SCAN+rVV10": -0.89, "rev-vdW-DF2": -0.73, "optB88-vdW": -0.9}, {"member": "bare W(110)", "r²SCAN+rVV10": -0.83, "rev-vdW-DF2": -0.64, "optB88-vdW": -0.78}]}, {"quantity": "the energy of the fastest reaction's top on the full layer, from the reactants, in eV", "methods_and_checks": ["Plane-wave PAW DFT on slabs in the DFT code. Learned potentials proposed the structures, r²SCAN+rVV10 converged them, and any other method is a single point on those. Energies have no zero-point terms. Each member has the fastest of its searched reactions, by transition-state theory at 250 °C and 10 Pa, so the sort can change along the series. A product can fall back until its by-product leaves, or until a further step uses it up, which is assumed to take a second. An H atom that splits off an arriving molecule on a metal is assumed not to return. The layer is one packing in a small periodic cell, on an ideal slab, and a missing molecule repeats in every cell. A real layer has a range of gaps, and boundaries and dirt, and can spread aside to make room. A co-reactant can also change it, as by hydrolysing a silane's remaining ligands. So these numbers don't say whether a real film grows. No barrier in a layer has been checked against a measurement. Forty cases on layers were searched again, from another seed and with twice the effort. In r²SCAN+rVV10, 76 bound states moved by 0.06 eV on average (5% of the binding), and three were lower by 0.2 to 0.9 eV. 126 reactions' tops moved by 0.15 eV (13% of their mean distance from the gas's level): 12 were lower by 0.2 to 1.3 eV, and 14 higher by 0.2 to 1.0. So the fastest rate at 250 °C moved over a hundredfold on 17 of 75 faces. Both searches share their potentials and their rules for sites, and can miss the same path. These are calculated steps on ideal slabs, and no forecast of whether or where a film grows, even where the methods agree. A rule that we built on such steps called 22 of 50 published cases of selective deposition rightly (44%), where always saying “no selectivity” gets 25."], "members": [{"member": "amorphous Si₃N₄ with 4.3 NH₂ and 4.3 NH per nm²", "note": "N–H* + HfCl₄ → N–HfCl₃* + HCl.", "r²SCAN+rVV10": 1.31, "rev-vdW-DF2": 1.37, "optB88-vdW": 1.18, "HSE06-D3(BJ)": 1.15, "ωB97M-V": 1.29}, {"member": "bare W(110)", "note": "No further reaction was searched, since in the learned potential the precursor reacts freely with the face itself. The products of scission of its Hf–Cl bond didn't keep their bonds as DFT relaxed them."}]}, {"quantity": "the whole precursor's adsorption energy on the layer with one molecule missing, in eV", "methods_and_checks": ["Plane-wave PAW DFT on slabs in the DFT code. Learned potentials proposed the structures, r²SCAN+rVV10 converged them, and any other method is a single point on those. Energies have no zero-point terms. Each member has the fastest of its searched reactions, by transition-state theory at 250 °C and 10 Pa, so the sort can change along the series. A product can fall back until its by-product leaves, or until a further step uses it up, which is assumed to take a second. An H atom that splits off an arriving molecule on a metal is assumed not to return. The layer is one packing in a small periodic cell, on an ideal slab, and a missing molecule repeats in every cell. A real layer has a range of gaps, and boundaries and dirt, and can spread aside to make room. A co-reactant can also change it, as by hydrolysing a silane's remaining ligands. So these numbers don't say whether a real film grows. No barrier in a layer has been checked against a measurement. Forty cases on layers were searched again, from another seed and with twice the effort. In r²SCAN+rVV10, 76 bound states moved by 0.06 eV on average (5% of the binding), and three were lower by 0.2 to 0.9 eV. 126 reactions' tops moved by 0.15 eV (13% of their mean distance from the gas's level): 12 were lower by 0.2 to 1.3 eV, and 14 higher by 0.2 to 1.0. So the fastest rate at 250 °C moved over a hundredfold on 17 of 75 faces. Both searches share their potentials and their rules for sites, and can miss the same path. These are calculated steps on ideal slabs, and no forecast of whether or where a film grows, even where the methods agree. A rule that we built on such steps called 22 of 50 published cases of selective deposition rightly (44%), where always saying “no selectivity” gets 25."], "members": [{"member": "amorphous Si₃N₄ with 4.3 NH₂ and 4.3 NH per nm²", "r²SCAN+rVV10": -1.36, "rev-vdW-DF2": -1.14, "optB88-vdW": -1.38, "HSE06-D3(BJ)": -1.55, "ωB97M-V": -1.5}, {"member": "bare Ru(0001)", "r²SCAN+rVV10": -2.97, "rev-vdW-DF2": -2.53, "optB88-vdW": -2.58}, {"member": "bare W(110)", "r²SCAN+rVV10": -3.19, "rev-vdW-DF2": -2.85, "optB88-vdW": -2.84}]}, {"quantity": "the energy of the fastest reaction's top on the layer with one molecule missing, from the reactants, in eV", "methods_and_checks": ["Plane-wave PAW DFT on slabs in the DFT code. Learned potentials proposed the structures, r²SCAN+rVV10 converged them, and any other method is a single point on those. Energies have no zero-point terms. Each member has the fastest of its searched reactions, by transition-state theory at 250 °C and 10 Pa, so the sort can change along the series. A product can fall back until its by-product leaves, or until a further step uses it up, which is assumed to take a second. An H atom that splits off an arriving molecule on a metal is assumed not to return. The layer is one packing in a small periodic cell, on an ideal slab, and a missing molecule repeats in every cell. A real layer has a range of gaps, and boundaries and dirt, and can spread aside to make room. A co-reactant can also change it, as by hydrolysing a silane's remaining ligands. So these numbers don't say whether a real film grows. No barrier in a layer has been checked against a measurement. Forty cases on layers were searched again, from another seed and with twice the effort. In r²SCAN+rVV10, 76 bound states moved by 0.06 eV on average (5% of the binding), and three were lower by 0.2 to 0.9 eV. 126 reactions' tops moved by 0.15 eV (13% of their mean distance from the gas's level): 12 were lower by 0.2 to 1.3 eV, and 14 higher by 0.2 to 1.0. So the fastest rate at 250 °C moved over a hundredfold on 17 of 75 faces. Both searches share their potentials and their rules for sites, and can miss the same path. These are calculated steps on ideal slabs, and no forecast of whether or where a film grows, even where the methods agree. A rule that we built on such steps called 22 of 50 published cases of selective deposition rightly (44%), where always saying “no selectivity” gets 25."], "members": [{"member": "amorphous Si₃N₄ with 4.3 NH₂ and 4.3 NH per nm²", "note": "N–H* + HfCl₄ → N–HfCl₃* + HCl.", "r²SCAN+rVV10": 0.12, "rev-vdW-DF2": 0.31, "HSE06-D3(BJ)": -0.09, "ωB97M-V": 0.01}, {"member": "bare Ru(0001)", "note": "HfCl₄ → HfCl₃* + Cl*.", "r²SCAN+rVV10": -2.74, "rev-vdW-DF2": -2.26, "optB88-vdW": -2.25}, {"member": "bare W(110)", "note": "HfCl₄ → its products* (Hf–Cl parted). It's taken to have no barrier, which DFT didn't test."}]}]}